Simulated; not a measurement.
{"material": "amorphous Ge₃₁Sb₂₁Se₂₆.₄Te₂₁.₆", "family": "chalcogenide glasses", "design": {"Ge": 31, "As": 0, "Sb": 21, "Si": 0, "Ga": 0, "chalcogens": {"Se": 55, "Te": 45}}, "nominal_atomic_percent": {"Ge": 31, "Sb": 21, "Se": 26.4, "Te": 21.6}, "method": "One small cell of this glass, which a learned potential quenched from the melt. r²SCAN-D3 in the DFT code relaxed the atoms without spin, in a cell whose volume the potential had set, and HSE06 was run on the result. A gap lies between a cell's highest filled and lowest empty levels at Γ. The gap without tail states leaves about four orbitals per hundred atoms out of each band. The formation energy is from the elements' crystals, with no correction. The quench is many orders of magnitude faster than any real melt's, and the glass has no hydrogen or pores, so a deposited film may be denser or lighter. This composition may crystallise or unmix when it is really melted. In tests r²SCAN-D3 lowered the potential's resting cells by 20 to 75 meV/atom, so the potential's structures are approximate.", "check_against_measurements": "None of these values has been checked against measurements.", "atoms_in_the_cell": {"Ge": 24, "Sb": 16, "Se": 20, "Te": 17}, "shows_crystalline_order": false, "formation_energy_ev_per_atom": -0.046, "r2scan_gap_ev": 0.716, "r2scan_gap_without_tail_states_ev": 1.234, "hse06_gap_ev": 0.996, "hse06_gap_without_tail_states_ev": 1.543, "relaxation": {"converged": true, "steps": 22, "energy_change_ev": -2.499, "largest_force_left_ev_per_angstrom": 0.043}, "structure_from_the_learned_potential": {"cubic_cell_side_angstrom": 13.297, "positions_angstrom": {"Ge": [[13.024, 2.889, 10.007], [1.77, 11.799, 10.759], [5.573, 2.977, 12.126], [13.151, 5.329, 13.132], [9.618, 13.064, 4.859], [6.999, 6.554, 7.038], [1.484, 7.73, 8.403], [3.478, 8.294, 7.05], [11.074, 2.075, 13.072], [8.119, 7.527, 3.316], [0.421, 6.293, 4.882], [8.641, 10.007, 13.079], [7.719, 2.123, 13.037], [1.825, 1.912, 12.889], [8.956, 11.294, 2.844], [4.897, 6.113, 0.825], [11.572, 5.46, 4.046], [9.04, 9.61, 6.227], [3.368, 11.584, 5.225], [5.669, 2.198, 5.28], [5.748, 12.415, 12.762], [6.353, 3.598, 2.868], [10.451, 12.879, 7.996], [13.046, 10.331, 10.285]], "Sb": [[2.295, 7.52, 10.948], [12.764, 8.161, 11.95], [10.005, 8.646, 8.644], [3.085, 3.394, 7.975], [2.226, 5.192, 3.227], [3.622, 0.302, 2.462], [4.83, 10.287, 8.277], [13.004, 8.666, 1.733], [11.264, 2.814, 3.687], [10.499, 2.362, 7.982], [5.524, 1.762, 8.067], [0.405, 8.962, 4.669], [12.767, 2.188, 6.156], [5.313, 5.185, 10.61], [3.257, 8.979, 4.485], [10.661, 5.746, 8.081]], "Se": [[8.402, 11.979, 6.815], [3.036, 12.112, 7.501], [5.929, 6.023, 3.181], [11.261, 6.628, 1.981], [6.961, 8.629, 5.382], [4.531, 3.516, 0.988], [1.683, 12.648, 3.902], [10.33, 9.716, 4.194], [9.307, 1.207, 11.555], [10.307, 11.355, 0.805], [6.978, 0.312, 1.146], [6.793, 6.133, 12.525], [13.03, 1.017, 11.694], [4.527, 6.171, 7.048], [1.375, 1.489, 8.537], [1.821, 7.157, 1.364], [13.177, 9.455, 8.041], [9.935, 6.195, 5.615], [3.526, 9.951, 10.576], [7.216, 11.06, 11.431]], "Te": [[9.821, 7.876, 12.091], [10.738, 11.558, 10.255], [8.708, 3.811, 1.497], [5.617, 12.849, 4.425], [0.451, 3.335, 1.815], [6.958, 9.537, 1.778], [8.897, 2.346, 5.513], [7.273, 8.174, 9.213], [2.966, 2.749, 5.189], [12.176, 12.669, 5.941], [0.262, 5.489, 7.464], [11.023, 4.432, 11.643], [4.327, 0.798, 11.22], [7.225, 3.789, 9.004], [1.282, 11.532, 0.105], [3.899, 11.04, 0.97], [1.761, 4.261, 11.372]]}}, "structure_relaxed_by_dft": {"cubic_cell_side_angstrom": 13.297, "positions_angstrom": {"Ge": [[13.162, 2.833, 9.9], [1.673, 11.909, 10.612], [5.531, 2.894, 12.238], [12.973, 5.538, 12.792], [9.643, 13.266, 4.941], [7.052, 6.582, 6.828], [1.643, 7.92, 8.182], [3.675, 8.448, 6.875], [10.833, 2.333, 12.936], [8.445, 7.973, 3.543], [0.758, 6.33, 4.708], [8.518, 10.208, 13.145], [7.497, 1.73, 13.137], [1.577, 1.823, 12.858], [8.645, 11.568, 3.006], [5.499, 6.76, 0.896], [11.801, 5.507, 4.184], [9.225, 9.649, 6.474], [3.164, 11.68, 5.11], [5.594, 2.281, 5.074], [5.337, 11.98, 12.384], [6.05, 3.484, 2.773], [10.221, 13.153, 8.259], [13.068, 10.222, 10.064]], "Sb": [[2.37, 7.536, 10.736], [13.183, 8.255, 11.889], [9.79, 8.424, 9.632], [3.23, 3.242, 8.001], [2.48, 5.092, 2.985], [3.366, 13.197, 2.027], [4.783, 10.415, 8.338], [13.17, 8.513, 1.801], [11.431, 2.893, 3.78], [10.902, 2.915, 8.077], [5.669, 1.688, 8.206], [0.52, 8.971, 4.645], [12.999, 2.22, 6.151], [5.525, 5.178, 10.837], [3.373, 9.117, 4.299], [11.347, 5.783, 8.123]], "Se": [[8.412, 12.12, 6.81], [2.854, 12.031, 7.427], [5.971, 5.873, 3.21], [11.338, 6.592, 2.105], [7.035, 8.862, 5.488], [4.327, 3.12, 1.045], [1.456, 12.717, 3.827], [10.17, 9.88, 4.157], [9.127, 1.201, 11.562], [10.069, 11.615, 0.983], [6.497, 13.16, 0.934], [7.168, 5.596, 12.807], [12.73, 1.095, 11.634], [4.586, 6.268, 7.055], [1.493, 1.427, 8.705], [2.045, 7.08, 1.299], [13.05, 9.31, 7.81], [10.232, 6.369, 5.832], [3.495, 10.024, 10.634], [7.32, 11.014, 11.266]], "Te": [[9.798, 8.054, 12.452], [10.587, 11.196, 10.178], [8.479, 2.951, 1.912], [5.354, 12.914, 4.169], [0.576, 3.158, 1.881], [6.794, 9.372, 1.703], [9.056, 2.546, 5.651], [7.044, 7.954, 9.227], [2.937, 2.697, 5.246], [12.083, 12.786, 6.225], [0.829, 5.529, 7.25], [10.794, 4.664, 11.533], [4.541, 0.888, 10.827], [7.229, 3.896, 8.969], [0.959, 11.651, 0.001], [3.188, 10.447, 1.154], [1.676, 4.247, 11.322]]}}, "run_times": ["a learned potential's quench at 0.5 K/ps in LAMMPS, 4 melts to a run, 4 runs (400 to 401 atoms): 6,470 to 7,180 s each on 4 vCPUs (AMD EPYC).", "a learned potential's quench of 6 small cells in LAMMPS (78 atoms): 269 s on 4 vCPUs (AMD EPYC).", "r²SCAN-D3 relaxation, 6 runs (77 to 84 atoms): 132 to 286 s each on 16 vCPUs (AMD EPYC, Intel Xeon).", "r²SCAN-D3 single point, 6 runs (77 to 84 atoms): 11 to 26 s each on 16 vCPUs (AMD EPYC, Intel Xeon).", "HSE06 single point, 6 runs (77 to 84 atoms): 30 to 105 s each on 16 vCPUs (AMD EPYC, Intel Xeon)."]}